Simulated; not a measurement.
{"property": "cleavage with guests", "host": "NiAl", "host_structure": "B2", "plane": "(1 1 0)", "guest": "Si on Ni sites", "coverage": "2.16 per nm², which is 1 in 4 of the plane's own cells", "series": ["The cleavage of B2 NiAl on (1 1 0), with guests on Ni sites, 1 in 4 cells", "The cleavage of B2 NiAl on (1 1 0), with Si on Ni sites"], "definition": "The guests lie in an ordered sheet at the cut. The work of separation is the energy to part the crystal at a cut, per unit area, and so is the sum of the two new faces' energies. The rigid one moves the two sides apart with no atom relaxed, and the traction is its slope with the opening. The relaxed work's change for each guest is the guest's energy on the new face less that in the crystal, which is the segregation energy in Rice and Wang's theory of embrittlement. A negative one weakens the crystal. The number of guests is fixed, as in a fast fracture, and every cell is neutral. The relaxed work takes them from their lowest form in the crystal to their lowest on a face, and the rigid one parts the crystal as it has relaxed around them. The rigid values are those of one cut. The cut one layer further along, or one that leaves the guests on the other half, can be weaker. Other defects of the same atoms in the crystal, such as an interstitial guest beside a vacancy, weren't searched, and may be lower. The z axis is the plane's normal, so a slab's upper face is (1 1 0).", "method": "r²SCAN in VASP 6.6.1 (a patched build), on 56 sites that are 14.2 Å thick, in a cell of 7.01 × 7.01 Å at 71°, with about 12.5 Å of vacuum once they're apart. The learned potential PET-MAD ranked the plane's cuts, of which r²SCAN's lowest was taken, and searched the clean faces for a reconstruction in this cell. It then relaxed the guest from the faces' outermost Ni sites, and from each sort of Ni site in the crystal, in 22 relaxations. r²SCAN relaxed the lowest forms, and every value and structure here is DFT's. In the crystal the plane's lattice and the cell's lean were held, and its height relaxed on the coarser mesh, so the traction at no opening isn't quite zero. The guest was given no moment of its own in its relaxations. In the guest's relaxations, the host's own atoms were given moments only on a face whose clean form has some. Proposed forms in which a layer peels off were left out, since in a metastable crystal they begin another phase. So were clean faces on which the search's heat or hard shakes had put an atom on another element's site, or sunk one metal below another, which takes diffusion. The slab's middle, with 8 of its atoms, was held as in the crystal. The rest was relaxed on 15 k-points, and the energy is on 36 k-points, with Methfessel–Paxton smearing of 0.2 eV and, where its faces differ, a dipole correction. A relaxation had that only if the slab has a gap and its two vacuum levels differ by over 1 eV. The closed cell has the same points in the plane, and its cut was opened by lengthening its third vector, with fewer points along that as it opens, which can move the curve's tail by up to 3% of the work. All values are from plane waves to 600 eV and the PAW datasets Ni_sv_GW, Al and Si. Stresses were corrected for the basis's Pulay stress. Moments, parallel on each face, were tried on any d elements among the atoms that lose bonds. A magnetic state is given if it's over 4 meV lower, so where moments are just setting in, a traction can be too high by a few per cent of the peak. PBEsol, RPBE and r²SCAN+rVV10 repeated the key energies, and the traction at r²SCAN's peak, as single points on its structures, strained to their own lattices, but for r²SCAN+rVV10, which is on r²SCAN's. The other functionals had the starting moments of r²SCAN's magnetic states, and tried no others. Bader's charges are from critic2. Neighbours are listed out to 3.02 Å, or to 1.22 times the nearest one's distance if that is more, and gaps are those on the k-mesh. There is no spin–orbit coupling, zero-point motion or temperature.", "known_errors": "Values of this sort haven't been checked against measurements. In a few tests, a finer k-mesh, a thicker slab or single points in a second code, our DFT code, moved a guest's change in the relaxed work by about 0.01 eV, or under 1% of its cell's work. A harder search of 9 random cases moved none by over 0.01 eV. Those forms are included, but a face, or a guest on a site, may have a lower one too. The changes in the rigid work and the traction depend far more on the guest's form, and on how it lies to the cut: with N in AlN, two equally low forms give the first as 0.0 and −1.0 eV. ", "change_in_the_relaxed_work_eV_per_guest": {"r2SCAN": -1.4, "PBEsol": -1.33, "RPBE": -1.21, "r2SCAN+rVV10": -1.4}, "agreement_on_that_change": "The methods agree on the sign. They span 0.19 eV, or 14% of their mean size.", "change_in_the_relaxed_work_percent": {"r2SCAN": -13.6, "PBEsol": -12.7, "RPBE": -14.0, "r2SCAN+rVV10": -12.1}, "change_in_the_rigid_work_eV_per_guest": {"r2SCAN": -1.19, "PBEsol": -1.09, "RPBE": -1.01, "r2SCAN+rVV10": -1.2}, "change_in_the_peak_traction_percent": {"r2SCAN": -7.8, "PBEsol": -7.9, "RPBE": -7.8, "r2SCAN+rVV10": -7.4}, "agreement_on_the_traction's_change": "The methods agree on the sign. They span 0.5 percentage points, or 6% of their mean size.", "relaxed_work_of_separation_J_per_m2": {"with_guests": {"r2SCAN": 3.07, "PBEsol": 3.16, "RPBE": 2.47, "r2SCAN+rVV10": 3.55}, "clean": {"r2SCAN": 3.55, "PBEsol": 3.62, "RPBE": 2.88, "r2SCAN+rVV10": 4.03}}, "peak_traction_GPa": {"with_guests": {"r2SCAN": 25.8, "PBEsol": 24.9, "RPBE": 21.1, "r2SCAN+rVV10": 26.9}, "clean": {"r2SCAN": 28.0, "PBEsol": 27.0, "RPBE": 22.9, "r2SCAN+rVV10": 29.0}}, "cut": {"bonds_broken_in_the_cell": "16 Ni–Al of 2.48 Å, 8 Ni–Ni of 2.86 Å, 8 Al–Al of 2.86 Å", "outermost_atoms": "4 Ni + 4 Al on both faces", "gap_between_its_atomic_planes_ang": 2.02}, "perfect_crystal_r2SCAN": {"space_group": "Pm-3m (221)", "conventional_cell_to_which_the_indices_refer": {"a_ang": 2.86}, "atoms": [{"element": "Ni", "neighbours_ang": "8 Al at 2.477, 6 Ni at 2.860", "bader_charge_e": -1.86}, {"element": "Al", "neighbours_ang": "8 Ni at 2.477, 6 Al at 2.860", "bader_charge_e": 1.86}]}, "guest_in_the_crystal_r2SCAN": {"distance_from_the_cut's_middle_ang": 1.02, "neighbours_ang": "8 Al at 2.572, 2 Ni at 2.752, 4 Ni at 2.838", "bader_charge_e": -1.71, "expansion_along_the_normal_on_the_coarser_mesh_ang": 0.05, "that_on_the_finer_mesh_estimated_from_its_remaining_stress_ang": 0.08, "starts_on_the_coarser_mesh": [{"start": "one of the search's", "ended": "as the one given"}], "structure": {"cell_ang": [[5.721, -4.045, 0.0], [5.721, 4.045, 0.0], [0.0, -2.023, 14.204]], "atoms_ang": ["Ni 0.000 2.015 0.987", "Al -1.469 0.005 1.098", "Ni 0.000 4.047 3.051", "Al -1.428 2.023 3.047", "Ni 0.000 6.069 5.063", "Al -1.423 4.044 5.086", "Ni 0.000 8.089 7.112", "Al -1.428 6.068 7.097", "Ni 0.000 10.111 9.124", "Al -1.430 8.090 9.129", "Ni 0.000 12.144 11.188", "Al -1.428 10.110 11.150", "Al -1.471 12.050 13.190", "Ni 2.860 2.029 1.010", "Al 1.469 0.005 1.098", "Ni 2.835 4.045 3.077", "Al 1.428 2.023 3.047", "Ni 2.858 6.066 5.074", "Al 1.423 4.044 5.086", "Ni 2.858 8.092 7.101", "Al 1.428 6.068 7.097", "Ni 2.835 10.113 9.098", "Al 1.430 8.090 9.129", "Ni 2.860 12.129 11.165", "Al 1.428 10.110 11.150", "Ni 2.752 14.158 13.190", "Al 1.471 12.050 13.190", "Ni 5.721 2.039 0.991", "Al 4.293 0.003 1.025", "Ni 5.721 4.044 3.052", "Al 4.291 2.023 3.046", "Ni 5.721 6.064 5.067", "Al 4.292 4.045 5.078", "Ni 5.721 8.095 7.108", "Al 4.297 6.069 7.089", "Ni 5.721 10.115 9.123", "Al 4.293 8.090 9.128", "Ni 5.721 12.119 11.184", "Al 4.251 10.109 11.077", "Ni 5.721 14.158 13.190", "Al 4.250 12.221 13.189", "Ni 8.582 2.029 1.010", "Al 7.149 0.003 1.025", "Ni 8.606 4.045 3.077", "Al 7.151 2.023 3.046", "Ni 8.584 6.066 5.074", "Al 7.149 4.045 5.078", "Ni 8.584 8.092 7.101", "Al 7.144 6.069 7.089", "Ni 8.606 10.113 9.098", "Al 7.149 8.090 9.128", "Ni 8.582 12.129 11.165", "Al 7.190 10.109 11.077", "Ni 8.690 14.158 13.190", "Al 7.191 12.221 13.189", "Si 0.000 14.158 13.190"]}}, "guest_on_a_face_r2SCAN": {"face": "upper", "height_over_the_host's_outermost_atom_ang": 0.14, "neighbours_ang": "2 Ni at 2.585, 2 Al at 2.621, 2 Al at 2.648, 2 Al at 2.718, 1 Ni at 3.017", "bader_charge_e": -1.26, "work_function_eV": {"upper_face": 4.62, "lower_face": 4.85}, "starts_on_the_coarser_mesh": [{"start": "one of the search's", "ended": "as the one given"}], "structure": {"cell_ang": [[5.721, -4.045, 0.0], [5.721, 4.045, 0.0], [0.0, 0.0, 24.6]], "atoms_ang": ["Ni 0.000 1.967 6.343", "Al -1.429 -0.053 6.167", "Ni 0.000 3.991 8.293", "Al -1.431 1.975 8.252", "Ni 0.000 6.022 10.271", "Al -1.431 4.012 10.296", "Ni 0.000 8.091 12.318", "Al -1.430 6.068 12.318", "Ni 0.000 10.129 14.333", "Al -1.428 8.096 14.364", "Ni 0.000 12.044 16.343", "Al -1.478 10.108 16.394", "Al -1.444 11.993 18.484", "Ni 2.860 1.967 6.345", "Al 1.428 -0.053 6.167", "Ni 2.860 3.994 8.293", "Al 1.431 1.975 8.252", "Ni 2.864 6.026 10.273", "Al 1.430 4.012 10.296", "Ni 2.860 8.091 12.318", "Al 1.430 6.068 12.318", "Ni 2.843 10.118 14.339", "Al 1.427 8.096 14.364", "Ni 2.861 12.139 16.430", "Al 1.478 10.108 16.394", "Ni 2.567 14.180 18.366", "Al 1.443 11.993 18.484", "Ni 5.721 1.966 6.345", "Al 4.290 -0.052 6.168", "Ni 5.721 3.996 8.294", "Al 4.291 1.976 8.254", "Ni 5.721 6.026 10.273", "Al 4.292 4.007 10.296", "Ni 5.721 8.091 12.318", "Al 4.290 6.068 12.318", "Ni 5.721 10.119 14.344", "Al 4.283 8.097 14.353", "Ni 5.721 12.163 16.406", "Al 4.324 10.103 16.331", "Ni 5.721 14.154 18.253", "Al 4.246 12.323 18.521", "Ni 8.581 1.967 6.345", "Al 7.151 -0.052 6.168", "Ni 8.581 3.994 8.293", "Al 7.150 1.976 8.254", "Ni 8.577 6.026 10.273", "Al 7.149 4.007 10.296", "Ni 8.581 8.091 12.318", "Al 7.151 6.068 12.318", "Ni 8.598 10.118 14.339", "Al 7.158 8.097 14.353", "Ni 8.580 12.139 16.430", "Al 7.117 10.103 16.331", "Ni 8.874 14.180 18.366", "Al 7.195 12.323 18.521", "Si 0.000 14.205 18.662"]}}, "clean_slab_r2SCAN": {"work_function_eV": 4.87, "largest_move_from_the_crystal's_sites_ang": 0.11}, "rigid_opening_with_guests_r2SCAN": {"columns": ["opening_ang", "energy_J_per_m2", "traction_GPa"], "rows": ["0 | 0.0 | -1.04", "0.25 | 0.295 | 20.2", "0.45 | 0.764 | 25.4", "0.53 | 0.969 | 25.8", "0.65 | 1.275 | 25.0", "0.9 | 1.859 | 21.1", "1.4 | 2.648 | 10.7", "2.2 | 3.115 | 3.07", "apart | 3.333 | –"]}, "rigid_opening_clean_r2SCAN": {"columns": ["opening_ang", "energy_J_per_m2", "traction_GPa"], "rows": ["0 | 0.0 | 0.17", "0.25 | 0.322 | 21.9", "0.45 | 0.831 | 27.7", "0.52 | 1.025 | 28.0", "0.65 | 1.386 | 27.3", "0.9 | 2.027 | 23.4", "1.4 | 2.935 | 13.7", "2.2 | 3.5 | 3.41", "apart | 3.744 | –"]}, "run_times": ["r²SCAN relaxation of the crystal, in VASP (2 atoms): 230 s on 16 vCPUs (AMD EPYC).", "a search of cuts and their faces on the learned potential PET-MAD (14 atoms): 77 s on 16 vCPUs (AMD EPYC).", "r²SCAN relaxation of a slab, in VASP (14 atoms): 1,736 s on 16 vCPUs (AMD EPYC).", "r²SCAN trial of moments, in VASP (14 atoms): 523 s on 16 vCPUs (AMD EPYC).", "r²SCAN relaxation of a slab, from a shake, in VASP (14 atoms): 1,610 s on 16 vCPUs (AMD EPYC).", "a search of faces in a wider cell on the learned potential PET-MAD (56 atoms): 253 s on 16 vCPUs (Intel Xeon).", "r²SCAN relaxation of a slab, in VASP, 4 runs (56 atoms): 1,291 to 6,735 s each on 32 vCPUs (AMD EPYC, Intel Xeon).", "r²SCAN trial of moments, in VASP (56 atoms): 5,514 s on 32 vCPUs (Intel Xeon).", "r²SCAN relaxation of a slab, from a shake, in VASP (56 atoms): 6,139 s on 32 vCPUs (AMD EPYC).", "a search of a guest's sites on the learned potential PET-MAD (56 atoms): 90 s on 16 vCPUs (AMD EPYC).", "r²SCAN single point of the closed cell, in VASP, 3 runs (56 atoms): 1,421 to 3,356 s each on 32 vCPUs (AMD EPYC).", "r²SCAN single point of a slab, in VASP, 4 runs (56 atoms): 3,327 to 9,250 s each on 32 vCPUs (AMD EPYC, Intel Xeon).", "r²SCAN single point of a partly opened cut, in VASP, 14 runs (56 atoms): 1,580 to 10,158 s each on 32 vCPUs (AMD EPYC, Intel Xeon).", "PBEsol relaxation of the crystal, in VASP (2 atoms): 21 s on 16 vCPUs (AMD EPYC).", "PBEsol single point of the closed cell, in VASP, 2 runs (56 atoms): 2,382 to 3,093 s each on 32 vCPUs (AMD EPYC, Intel Xeon).", "PBEsol single point of a slab, in VASP, 4 runs (56 atoms): 1,531 to 2,878 s each on 32 vCPUs (AMD EPYC, Intel Xeon).", "PBEsol single point of a partly opened cut, in VASP, 2 runs (56 atoms): 1,404 to 1,914 s each on 32 vCPUs (AMD EPYC).", "RPBE relaxation of the crystal, in VASP (2 atoms): 35 s on 16 vCPUs (AMD EPYC).", "RPBE single point of the closed cell, in VASP, 2 runs (56 atoms): 1,835 to 2,740 s each on 32 vCPUs (AMD EPYC).", "RPBE single point of a slab, in VASP, 4 runs (56 atoms): 2,106 to 2,621 s each on 32 vCPUs (AMD EPYC).", "RPBE single point of a partly opened cut, in VASP, 2 runs (56 atoms): 2,249 to 2,412 s each on 32 vCPUs (AMD EPYC).", "r²SCAN+rVV10 single point of the closed cell, in VASP, 2 runs (56 atoms): 1,613 to 1,879 s each on 32 vCPUs (AMD EPYC).", "r²SCAN+rVV10 single point of a slab, in VASP, 4 runs (56 atoms): 2,456 to 3,215 s each on 32 vCPUs (AMD EPYC).", "r²SCAN+rVV10 single point of a partly opened cut, in VASP, 2 runs (56 atoms): 2,231 to 2,836 s each on 32 vCPUs (AMD EPYC).", "r²SCAN relaxation of the crystal with its guest, in VASP (56 atoms): 3,455 s on 32 vCPUs (AMD EPYC)."]}